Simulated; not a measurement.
{"series": "Wet etching by H₂O₂ with F⁻, as an oxidant, with 3 further water molecules: Si–H, with F or SiH₃ on the centre", "what_changes": "the number of SiH₃ groups on the centre", "about": "These values are gathered from the members' own records, and the series may have further members that aren't given here. A pair of members is compared in the methods that have both. The methods disagree on it if two put it in opposite orders, each by more than any stated margin, and it's otherwise too close to tell if one is within that margin. Signs are counted likewise. A percentage is null where the mean size is within the margin. Agreement between methods doesn't show that they're right.", "quantities": [{"quantity": "the free-energy barrier at 25 °C, in kJ/mol, as the largest rise from the separate reactants, their complex or an intermediate", "methods_and_checks": ["Each cluster is a free molecule, whose name gives the bond that breaks after a dash, or as atoms 1 and 2 of its SMILES, and one step's rate isn't a film's etch rate. The functionals' values are def2-TZVPD single points by PySCF 2.15.1, in SMD water unless another continuum is named, on B3LYP-D4's structures, which a learned potential proposed, and with B3LYP-D4's vibrations. Any CCSD(T) is Psi4 1.11's DLPNO, with MP2's correction to the basis limit and ωB97M-V's solvation. The separate reactants are the cluster alone, and the etchant with its waters, each at 1 mol/L but for water, which is pure. Every method's barrier is along the path whose top is the lowest found by ωB97M-V, though it may start from a minimum beside that path, and every method's highest free energy is on that same path, which needn't be the lowest by the other methods. These calculations missed their check against measurements. ωB97M-V's barriers are 13 kJ/mol (17%) off on average for molecules in water, and order 49 of 53 clearly different pairs rightly, but its differences are about as far off as the measured ones are large. Against films' etch rates it's 27 kJ/mol (30%) off for Si, Ge and their compounds, and 44 (54%) too low for metals' oxides. It orders only 24 of 35 clear pairs of films rightly, and wrongly makes nitride faster than silica in dilute HF, and Ge slower than Si in H₂O₂.", "In our oxidations by peroxides, ωB97M-V is on average 14 kJ/mol (about 12% of the barrier) above CCSD(T) at 100 highest saddles whose O–O is over 1.7 Å, by up to 49, but on average level with it at 292 shorter ones. So a barrier with a long O–O is probably too high, and its choice between two mechanisms with unlike O–O lengths is unreliable.", "The products' complex is the lowest oxidised form that was found, which may lie further steps beyond the last saddle.", "The etchant's parts start together, and the cost of bringing them together from a dilute bath is left out."], "members": [{"member": "SiF₃–H", "note": "Oxidation in several steps. Its zero leaves out the coming together of F⁻ and H₂O₂ from a dilute bath, whose free energy is −6 kJ/mol by ωB97M-V at 1 mol/L, from three waters round each.", "ωB97M-V": 75.4, "PBE0-D3(BJ)": 66.2, "r²SCAN-D4": 56.2, "LC-ωPBE-D3(BJ)": 92.1, "CCSD(T)": 81.8, "ωB97M-V in C-PCM": 73.6}, {"member": "Si(SiH₃)F₂–H", "note": "Oxidation in several steps. Its zero leaves out the coming together of F⁻ and H₂O₂ from a dilute bath, whose free energy is −6 kJ/mol by ωB97M-V at 1 mol/L, from three waters round each.", "ωB97M-V": 84.1, "PBE0-D3(BJ)": 58.7, "r²SCAN-D4": 43.0, "LC-ωPBE-D3(BJ)": 102.2, "CCSD(T)": 74.0, "ωB97M-V in C-PCM": 79.2}, {"member": "Si(SiH₃)₂F–H", "note": "Oxidation in several steps. Its zero leaves out the coming together of F⁻ and H₂O₂ from a dilute bath, whose free energy is −6 kJ/mol by ωB97M-V at 1 mol/L, from three waters round each.", "ωB97M-V": 96.2, "PBE0-D3(BJ)": 77.3, "r²SCAN-D4": 43.3, "LC-ωPBE-D3(BJ)": 117.8, "CCSD(T)": 92.1, "ωB97M-V in C-PCM": 86.2}, {"member": "Si(SiH₃)₃–H", "note": "Oxidation in several steps. Its zero leaves out the coming together of F⁻ and H₂O₂ from a dilute bath, whose free energy is −6 kJ/mol by ωB97M-V at 1 mol/L, from three waters round each.", "ωB97M-V": 144.3, "PBE0-D3(BJ)": 129.0, "r²SCAN-D4": 97.1, "LC-ωPBE-D3(BJ)": 171.6, "ωB97M-V in C-PCM": 139.8}], "agreement": {"margin": 4.0, "all methods": {"on_each_member's_sign": {"agree": 4, "disagree": 0}, "on_each_pair's_order": {"agree": 3, "disagree": 2, "too_close_to_tell": 1}}, "PBE0-D3(BJ) against ωB97M-V": {"on_each_member's_sign": {"agree": 4, "disagree": 0}, "on_each_pair's_order": {"agree": 5, "disagree": 1}, "mean_difference": -17.2, "mean_absolute_difference_as_percent_of_the_mean_size": 17.2, "mean_absolute_difference_in_changes_between_members_as_percent_of_their_mean_size": 23.9}, "r²SCAN-D4 against ωB97M-V": {"on_each_member's_sign": {"agree": 4, "disagree": 0}, "on_each_pair's_order": {"agree": 3, "disagree": 2, "too_close_to_tell": 1}, "mean_difference": -40.1, "mean_absolute_difference_as_percent_of_the_mean_size": 40.1, "mean_absolute_difference_in_changes_between_members_as_percent_of_their_mean_size": 49.0}, "LC-ωPBE-D3(BJ) against ωB97M-V": {"on_each_member's_sign": {"agree": 4, "disagree": 0}, "on_each_pair's_order": {"agree": 6, "disagree": 0}, "mean_difference": 20.9, "mean_absolute_difference_as_percent_of_the_mean_size": 20.9, "mean_absolute_difference_in_changes_between_members_as_percent_of_their_mean_size": 16.1}, "ωB97M-V in C-PCM against ωB97M-V": {"on_each_member's_sign": {"agree": 4, "disagree": 0}, "on_each_pair's_order": {"agree": 6, "disagree": 0}, "mean_difference": -5.3, "mean_absolute_difference_as_percent_of_the_mean_size": 5.3, "mean_absolute_difference_in_changes_between_members_as_percent_of_their_mean_size": 11.4}, "CCSD(T) against ωB97M-V": {"on_each_member's_sign": {"agree": 3, "disagree": 0}, "on_each_pair's_order": {"agree": 2, "disagree": 1}, "mean_difference": -2.6, "mean_absolute_difference_as_percent_of_the_mean_size": 8.1, "mean_absolute_difference_in_changes_between_members_as_percent_of_their_mean_size": 79.3}}}, {"quantity": "the path's highest free energy above the separate reactants at 25 °C, in kJ/mol", "methods_and_checks": ["Each cluster is a free molecule, whose name gives the bond that breaks after a dash, or as atoms 1 and 2 of its SMILES, and one step's rate isn't a film's etch rate. The functionals' values are def2-TZVPD single points by PySCF 2.15.1, in SMD water unless another continuum is named, on B3LYP-D4's structures, which a learned potential proposed, and with B3LYP-D4's vibrations. Any CCSD(T) is Psi4 1.11's DLPNO, with MP2's correction to the basis limit and ωB97M-V's solvation. The separate reactants are the cluster alone, and the etchant with its waters, each at 1 mol/L but for water, which is pure. Every method's barrier is along the path whose top is the lowest found by ωB97M-V, though it may start from a minimum beside that path, and every method's highest free energy is on that same path, which needn't be the lowest by the other methods. These calculations missed their check against measurements. ωB97M-V's barriers are 13 kJ/mol (17%) off on average for molecules in water, and order 49 of 53 clearly different pairs rightly, but its differences are about as far off as the measured ones are large. Against films' etch rates it's 27 kJ/mol (30%) off for Si, Ge and their compounds, and 44 (54%) too low for metals' oxides. It orders only 24 of 35 clear pairs of films rightly, and wrongly makes nitride faster than silica in dilute HF, and Ge slower than Si in H₂O₂.", "In our oxidations by peroxides, ωB97M-V is on average 14 kJ/mol (about 12% of the barrier) above CCSD(T) at 100 highest saddles whose O–O is over 1.7 Å, by up to 49, but on average level with it at 292 shorter ones. So a barrier with a long O–O is probably too high, and its choice between two mechanisms with unlike O–O lengths is unreliable.", "The products' complex is the lowest oxidised form that was found, which may lie further steps beyond the last saddle.", "The etchant's parts start together, and the cost of bringing them together from a dilute bath is left out."], "members": [{"member": "SiF₃–H", "ωB97M-V": 55.2, "PBE0-D3(BJ)": 49.2, "r²SCAN-D4": 34.6, "LC-ωPBE-D3(BJ)": 78.8, "CCSD(T)": 66.0, "ωB97M-V in C-PCM": 49.6}, {"member": "Si(SiH₃)F₂–H", "ωB97M-V": 80.2, "PBE0-D3(BJ)": 58.7, "r²SCAN-D4": 36.0, "LC-ωPBE-D3(BJ)": 102.2, "CCSD(T)": 74.0, "ωB97M-V in C-PCM": 71.0}, {"member": "Si(SiH₃)₂F–H", "ωB97M-V": 96.2, "PBE0-D3(BJ)": 77.3, "r²SCAN-D4": 43.3, "LC-ωPBE-D3(BJ)": 117.8, "CCSD(T)": 92.1, "ωB97M-V in C-PCM": 86.2}, {"member": "Si(SiH₃)₃–H", "ωB97M-V": 144.3, "PBE0-D3(BJ)": 129.0, "r²SCAN-D4": 97.1, "LC-ωPBE-D3(BJ)": 171.6, "ωB97M-V in C-PCM": 139.8}], "agreement": {"margin": 4.0, "all methods": {"on_each_member's_sign": {"agree": 4, "disagree": 0}, "on_each_pair's_order": {"agree": 5, "disagree": 0, "too_close_to_tell": 1}}, "PBE0-D3(BJ) against ωB97M-V": {"on_each_member's_sign": {"agree": 4, "disagree": 0}, "on_each_pair's_order": {"agree": 6, "disagree": 0}, "mean_difference": -15.4, "mean_absolute_difference_as_percent_of_the_mean_size": 16.4, "mean_absolute_difference_in_changes_between_members_as_percent_of_their_mean_size": 17.7}, "r²SCAN-D4 against ωB97M-V": {"on_each_member's_sign": {"agree": 4, "disagree": 0}, "on_each_pair's_order": {"agree": 5, "disagree": 0, "too_close_to_tell": 1}, "mean_difference": -41.2, "mean_absolute_difference_as_percent_of_the_mean_size": 43.9, "mean_absolute_difference_in_changes_between_members_as_percent_of_their_mean_size": 35.3}, "LC-ωPBE-D3(BJ) against ωB97M-V": {"on_each_member's_sign": {"agree": 4, "disagree": 0}, "on_each_pair's_order": {"agree": 6, "disagree": 0}, "mean_difference": 23.6, "mean_absolute_difference_as_percent_of_the_mean_size": 25.1, "mean_absolute_difference_in_changes_between_members_as_percent_of_their_mean_size": 6.6}, "ωB97M-V in C-PCM against ωB97M-V": {"on_each_member's_sign": {"agree": 4, "disagree": 0}, "on_each_pair's_order": {"agree": 6, "disagree": 0}, "mean_difference": -7.33, "mean_absolute_difference_as_percent_of_the_mean_size": 7.8, "mean_absolute_difference_in_changes_between_members_as_percent_of_their_mean_size": 7.1}, "CCSD(T) against ωB97M-V": {"on_each_member's_sign": {"agree": 3, "disagree": 0}, "on_each_pair's_order": {"agree": 3, "disagree": 0}, "mean_difference": 0.167, "mean_absolute_difference_as_percent_of_the_mean_size": 9.1, "mean_absolute_difference_in_changes_between_members_as_percent_of_their_mean_size": 41.5}}}]}